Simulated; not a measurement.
{"property": "nucleation of a metal on a surface: a small cluster, flat against heaped", "metal": "Mo", "atoms": 4, "substrate": "bare rutile TiO₂(110)", "series": ["Mo clusters on bare rutile TiO₂(110), by the number of atoms", "Clusters of 4 atoms on bare rutile TiO₂(110), by the metal", "Clusters of 4 Mo atoms, by the substrate"], "slab": "The slab was cut from the bulk crystal, with 3 trilayers, of which the lowest is held. Its back has split water, which stands in for the crystal below. Its cell has 126 atoms. Binding on this face swings with the number of layers. The slab's highest filled level lies in its lower half, about 0.3 eV inside the upper half's gap.", "method": "Plane-wave PAW DFT, with a dipole correction, a 2×2 k-mesh and 0.03 eV of Gaussian smearing, from which the energies are extrapolated to none. r²SCAN+rVV10 (cutoff 570 eV) chose the structures. PBEsol (510 eV) and rev-vdW-DF2 (510 eV) relaxed those again wherever they give a value, with no wider search. All are on r²SCAN+rVV10's lattice. HSE06+D3(BJ) (510 eV) gives single points on r²SCAN+rVV10's structures. In the DFT code each final energy had a search for lower electronic states with collinear spins, which doesn't try every magnetic order. There is no spin–orbit, zero-point or thermal term, and no vibrations were calculated. The free atom is in each method's lowest state, which needn't be the real atom's.", "search": "The learned potentials PET-MAD-S v1.6.0 and PET-OMat-S v1.0.0 (with D3) and a third one relaxed 450 random, grown and altered starts, and any that split or came within 4.3 Å of its periodic image was dropped. r²SCAN+rVV10 at 450 eV on a 1×1 k-mesh shifted off Γ began to relax 21 of their low structures, and went on with 6, of which 3 had the full settings. A potential also chose some of the relaxations' steps, but every structure here ends on DFT's own forces (at most 0.06 eV/Å, or 0.08 in the other relaxed methods).", "definitions": "A cluster is heaped if an atom sits on top of others, or stands over 1.2 Å above one and clearly further from the slab, so an upright one counts. Any other is called flat, and can be tilted, puckered or even three-dimensional. Either may be a saddle. One under which a bond of the slab has parted counts apart, as reacted. Reactions, alloying and defects weren't searched for. But for their difference, the energies are of the lower of flat and heaped, and a positive binding is a gain.", "known_errors": "This method missed our own marks against measurements. In r²SCAN+rVV10, dimers' binding on metals had a median error of 47% (0.09 eV; always guessing the measured median gives 34%), too strong in 6 of 14, with the right sign in 10 of 11 changes over 0.1 eV. Lone atoms' binding, nearly all on metals, had a median error of 26% (0.53 eV; always guessing the measured median gives 15%), too strong in 21 of 26, with the right sign in 48 of 62 changes over 0.1 eV. Whether the flat cluster of six is the lower gave the observed wetting in 50 of 59 pairs, and wrongly said 'wets' in 9 and 'does not wet' in 0, while guessing that metals alone are wetted gets 50. No nitride, silica or passivated face was among these. A search of twice the effort from another seed, on 25 random pairs of this sort, ended over 0.1 eV lower for 8 of 129 structures and as much higher for 1 (by at most 1.2 eV, or 11% of that one's binding against free atoms). It found 6 forms that the first hadn't, and missed 3. With a denser mesh (and a metal one layer thicker) or a wider sheet, the binding per atom of 12 clusters of four against free atoms moved by at most 0.09 eV (2%). Heaped less flat moved by at most 0.11 eV (10% of its mean size), but for one case whose new search missed the lowest heap, by 2.0 eV.", "doubts": ["Some of these results are doubtful; see the notes after them."], "energies_eV": {"heaped less flat, for the whole cluster (positive if flat is lower)": {"r²SCAN+rVV10": 0.54, "PBEsol": 0.4, "rev-vdW-DF2": 0.2, "HSE06+D3(BJ)": 0.4}, "binding per atom, against lone adatoms": {"r²SCAN+rVV10": 1.38, "PBEsol": 1.77, "HSE06+D3(BJ)": 1.31}, "binding of the last atom, against a lone adatom": {"r²SCAN+rVV10": 2.55, "PBEsol": 2.96, "rev-vdW-DF2": 2.52}, "energy per atom over the bulk metal": {"r²SCAN+rVV10": 2.18, "PBEsol": 2.19, "rev-vdW-DF2": 2.13}, "binding per atom, against free atoms": {"r²SCAN+rVV10": 3.81, "PBEsol": 4.93, "rev-vdW-DF2": 4.63, "HSE06+D3(BJ)": 3.54}, "binding against two clusters, of 2 and 2 atoms": {"r²SCAN+rVV10": 2.54, "PBEsol": 2.98, "rev-vdW-DF2": 2.72, "HSE06+D3(BJ)": 1.63}}, "agreement_on_the_sign": {"heaped less flat, for the whole cluster (positive if flat is lower)": "all 4 methods agree", "binding per atom, against lone adatoms": "all 4 methods agree"}, "structures_in_r²SCAN+rVV10": {"surface_cell_ang": [[10.97, 0.0], [3.31, 10.46]], "flat": {"shape": "planar", "raised_atoms": 0, "distances_between_neighbours_ang": [2.33, 2.35, 2.5, 2.53, 2.91], "each_atom's_nearest_in_the_slab_ang": ["O 2.05", "O 2.02, O 2.30, O 2.30", "O 2.06", "O 2.01, O 2.26, O 2.29"], "heights_over_the_clean_slab's_highest_atom_but_H_ang": [0.78, 0.65, 0.79, 0.63], "largest_move_of_a_slab_atom_but_H_ang": 0.37, "bader_charge_e": 2.41, "atoms'_Hirshfeld_moments_muB": [0.4, 0.5, 0.5, 0.5], "moment_of_the_cell_muB": 0.5, "work_function_eV": 4.11, "binding_within_the_cluster_lifted_off_and_frozen_eV": 7.03, "binding_of_that_frozen_cluster_to_the_slab_eV": 8.21, "distance_to_its_periodic_image_ang": 7.1, "atoms_from_its_middle_ang": ["Mo 0.31 1.43 0.06", "Mo 1.91 -0.26 -0.06", "Mo -0.29 -1.42 0.08", "Mo -1.93 0.25 -0.08"], "nearest_slab_atoms_ang": ["O -1.97 0.15 -2.09", "O 1.98 -0.18 -2.08", "O 0.51 1.94 -1.92", "O -0.52 -1.97 -1.89", "O -1.83 2.42 -0.73", "O -4.09 0.70 -0.69", "O 1.83 -2.45 -0.75", "O 4.08 -0.76 -0.66", "Ti 0.00 -0.01 -2.05", "Ti -3.22 1.81 -2.12", "O 0.48 4.21 -0.65", "Ti 3.15 -1.91 -2.09", "Ti -2.49 -1.81 -2.08", "O -0.52 -4.27 -0.66", "Ti 2.49 1.79 -2.11", "Ti -0.79 3.55 -1.87", "Ti 0.71 -3.61 -1.86"]}, "heaped": {"shape": "three-dimensional", "raised_atoms": 1, "distances_between_neighbours_ang": [2.18, 2.29, 2.52, 2.58, 2.74, 2.87], "each_atom's_nearest_in_the_slab_ang": ["O 2.05, O 2.06, O 2.28", "O 2.18, O 2.21, O 2.42", "O 3.98", "O 2.10, O 2.23"], "heights_over_the_clean_slab's_highest_atom_but_H_ang": [0.66, 0.74, 2.58, 0.95], "largest_move_of_a_slab_atom_but_H_ang": 0.45, "bader_charge_e": 2.14, "atoms'_Hirshfeld_moments_muB": [0.0, 0.0, 0.0, 0.0], "moment_of_the_cell_muB": 1.5, "work_function_eV": 3.85, "binding_within_the_cluster_lifted_off_and_frozen_eV": 6.94, "binding_of_that_frozen_cluster_to_the_slab_eV": 7.77, "distance_to_its_periodic_image_ang": 8.3, "atoms_from_its_middle_ang": ["Mo -0.02 1.43 -0.57", "Mo 1.17 -1.05 -0.50", "Mo 0.42 -0.15 1.35", "Mo -1.57 -0.23 -0.28"], "nearest_slab_atoms_ang": ["O -0.11 3.38 -1.19", "O -0.07 1.18 -2.61", "O -2.21 1.56 -1.18", "O 1.18 -3.10 -1.22", "O 1.41 -0.92 -2.69", "O -2.65 -0.80 -2.15", "O 3.43 -1.55 -1.19", "Ti -0.58 -0.81 -2.48", "Ti -1.42 2.80 -2.68", "Ti 1.91 0.96 -2.70", "Ti 2.55 -2.63 -2.63", "O 2.26 2.83 -2.33", "Ti -3.83 0.88 -2.34", "O -1.14 -2.73 -2.48"]}}, "states_in_HSE06+D3(BJ)": {"flat": {"moment_of_the_cell_muB": 0.5, "work_function_eV": 3.7}, "heaped": {"moment_of_the_cell_muB": 1.5, "work_function_eV": 3.45}, "clean slab": {"band_edges_from_the_vacuum_on_a_2x2_mesh_through_Gamma_eV": [-8.27, -4.88]}, "D3's_part_of_heaped_less_flat_which_can_jump_with_coordination_eV": 0.24}, "lone_adatom": {"binding_against_the_free_atom_eV": {"r²SCAN+rVV10": 2.43, "PBEsol": 3.17, "rev-vdW-DF2": 3.04, "HSE06+D3(BJ)": 2.23}, "in_r²SCAN+rVV10": {"each_atom's_nearest_in_the_slab_ang": ["O 1.90, O 1.90"], "heights_over_the_clean_slab's_highest_atom_but_H_ang": [1.19], "largest_move_of_a_slab_atom_but_H_ang": 0.28, "bader_charge_e": 1.14, "atoms'_Hirshfeld_moments_muB": [2.9], "moment_of_the_cell_muB": 3.0, "work_function_eV": 4.1}}, "free_atom's_unpaired_electrons": {"r²SCAN+rVV10": 6.0, "PBEsol": 6.0, "rev-vdW-DF2": 6.0, "HSE06+D3(BJ)": 6.0}, "bulk_metal_cohesive_energy_eV": {"r²SCAN+rVV10": 5.99, "PBEsol": 7.12, "rev-vdW-DF2": 6.76}, "clean_slab_in_r²SCAN+rVV10": {"band_edges_from_the_vacuum_on_a_2x2_mesh_through_Gamma_eV": [-7.53, -5.3]}, "other_runs": "Those of the lone adatom, the clean slab and the other references are in this pair's record of two atoms, and each smaller cluster's in its own.", "notes_on_the_results": {"doubts": ["The program questioned the state or energy of the lone adatom in HSE06+D3(BJ) (changed_filling, excitonic_instability), the flat cluster in HSE06+D3(BJ) (excitonic_instability) and the heaped cluster in HSE06+D3(BJ) (dispersion_reference_change, excitonic_instability)."]}, "run_times": ["relaxations with a learned potential, and not DFT, 5 runs (130 atoms): 2 to 34 s each on one shared H100.", "search for a cluster's structures on the learned potential PET-MAD-S v1.6.0 (130 atoms): 1,397 s on 8 vCPUs (AMD EPYC).", "search for a cluster's structures on the learned potential PET-OMat-S v1.0.0 (130 atoms): 1,282 s on 8 vCPUs (AMD EPYC).", "relaxation of a cluster on the slab, with no result as it ran out of memory: 1,221 s on 8 vCPUs (AMD EPYC).", "r²SCAN+rVV10 points of a first look at a cluster, in the DFT code (130 atoms): 447 s on 16 vCPUs (AMD EPYC).", "r²SCAN+rVV10 points of a first look at a cluster (first steps chosen on PET-OMat-S v1.0.0, corrected to them), in the DFT code, 6 runs (130 atoms): 419 to 1,249 s each on 8 vCPUs (AMD EPYC, Intel Xeon).", "r²SCAN+rVV10 points of a first look at a cluster, in the DFT code, 10 runs (130 atoms): 370 to 991 s each on 8 vCPUs (AMD EPYC, Intel Xeon).", "r²SCAN+rVV10 points of a first look at a cluster (first steps chosen on PET-MAD-S v1.6.0, corrected to them), in the DFT code, 4 runs (130 atoms): 779 to 1,143 s each on 8 vCPUs (AMD EPYC, Intel Xeon).", "r²SCAN+rVV10 points that relax a cluster (first steps chosen on PET-MAD-S v1.6.0, corrected to them), in the DFT code, 2 runs (130 atoms): 97 to 319 s each on 8 vCPUs (AMD EPYC).", "r²SCAN+rVV10 points that relax a cluster, in the DFT code, 3 runs (130 atoms): 498 to 880 s each on 8 vCPUs (AMD EPYC).", "r²SCAN+rVV10 points that relax a cluster (first steps chosen on PET-OMat-S v1.0.0, corrected to them), in the DFT code (130 atoms): 1,945 s on 8 vCPUs (Intel Xeon).", "r²SCAN+rVV10 points that relax a cluster, with the search for lower states, in the DFT code, 3 runs (130 atoms): 927 to 2,042 s each on 16 vCPUs (AMD EPYC).", "PBEsol points that relax a cluster, with the search for lower states, in the DFT code, 2 runs (130 atoms): 694 to 1,080 s each on 16 vCPUs (AMD EPYC).", "rev-vdW-DF2 points that relax a cluster, with the search for lower states, in the DFT code, 2 runs (130 atoms): 535 to 1,240 s each on 16 vCPUs (AMD EPYC).", "HSE06+D3(BJ) single point of a cluster on its slab, with the search for lower states, in the DFT code, 2 runs (130 atoms): 154 to 162 s each on one H200.", "r²SCAN+rVV10 single points of a cluster lifted off its slab, with the search for lower states, in the DFT code, 2 runs (4 atoms): 225 to 700 s each on 8 vCPUs (AMD EPYC, Intel Xeon)."]}